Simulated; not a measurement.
{"subject": "Diffusion of S along the coincidence interface of Mo(110) with Ti-terminated TiN(111)", "series": ["Solutes and the host's own atoms diffusing along the coincidence interface of Mo(110) with Ti-terminated TiN(111), in which the moving element changes", "Diffusion of S along interfaces of Mo (bcc), in which the liner or cap changes"], "method": "Plane-wave PAW r²SCAN, at a cutoff of 510 eV, with no spin–orbit coupling, zero-point energy, tunnelling or entropy. The periodic cell has 175 sites and one defect, 7.7 Å from its images. Its size is fixed, as are the atoms at its second interface, 13.5 Å away through the Mo and 9.6 Å on the other side. The perfect crystal's cell has 128 sites, and meshes that are about as dense. A learned potential proposed the defect's forms and the hops between them, some of several atoms at once, from 4.5 Å into the Mo, where heights are negative, to 1.0 Å beyond the interface. The guest wasn't tried on the sites of the TiN or inside that, where it may lie lower. An optimiser of ours then relaxed on r²SCAN's forces the forms that might be lowest, and the forms and saddles of the lowest routes, aiming at 0.03 eV/Å, on 4 k-points and with a Gaussian smearing of 0.25 eV. Those runs had no spin. It passed by those of the host's hops that the potential, corrected by the case's DFT results, put about 0.3 eV or more under their route's top. Hops in which atoms pass from site to site in a ring round the cell were left out. Each relaxed hop was traced from end to end, in steps that move no atom by more than about 1 Å, so a short one may have no points but its ends and its top. No frequencies were calculated. Each energy is a single point on 24 k-points, with a search for lower electronic states, extrapolated from a smearing of 0.15 eV. There the program solves a few k-points and interpolates to the rest, and the search's trials take a coarser mesh. The other methods are such single points on r²SCAN's deciding structures, on 24 k-points, scaled to their own volume of Mo: PBEsol (480 eV, lengths × 0.9932) and RPBE (480 eV, lengths × 1.008). Lengths, charges and moments are r²SCAN's. A route is a chain of hops that carries S on without end, at least partly along the named direction, and its migration barrier is its highest point over that defect's lowest form. A guest and its vacancy or extra atom travel together, within about half the cell's width, so routes on which they part are left out. Each activation energy counts from the lowest state in its own cell, so where the interface binds the mover it can have a higher one than the crystal and still carry more. An activation energy adds the cost of forming that defect from the lowest state of S in the same cell, with the host's atoms taken from or given to the perfect crystal.", "known_errors": "In random cases without a gap, a second search, twice as hard and on another potential, changed the easiest direction's value by 0.03 eV on average (2% of the mean value), and by over 0.1 eV in 4 of 32, and the other direction's by 0.02 eV on average (1% of the mean value), and by over 0.1 eV in 3 of 32. In tests, mostly of metals' grain boundaries, a new search in a cell of about twice the area changed the easiest direction's value by 0.15 eV on average (8% of the mean value), and by over 0.1 eV in 7 of 12, and the other direction's by 0.13 eV on average (6% of the mean value), and by over 0.1 eV in 3 of 11. One ordered boundary or interface at 0 K isn't a real one, which is more disordered and has many routes.", "lab_check": "This sort missed its lab check, of activation energies along wires' interfaces. Differences between liners or caps were off by 0.39 eV, or 128% of their measured size. Real liners and caps are often amorphous, and ours are crystals.", "clean_interface": {"method": "r²SCAN", "surface_cells_of_wire_and_partner": [14, 13], "angle_between_their_shortest_lattice_vectors_deg": 0.8, "wire_strain_percent": 0, "partner_principal_strains_percent": [0.2, -2.7], "wire_thickness_A": 13.5, "partner_thickness_A": 9.7, "wire_atoms_in_a_full_layer": 14, "wire_atoms_added_at_the_interface": 0, "wires_outer_layers": [{"atoms": 14, "spacing_from_the_partners_first_layer_A": 2.35}], "pairs_across_the_interface": {"Mo-N": {"shortest_A": 3.59}, "Mo-Ti": {"shortest_A": 2.71, "within_3.77_A": {"pairs_per_nm2": 51.9, "mean_A": 3.07}}}, "work_of_separation_J_m2": 5.09, "work_of_parting_one_layer_within_the_wire_J_m2": 6.05, "found_by": "learned potentials' searches over translations and the number of the wire's atoms, with the lowest forms relaxed in r²SCAN. The orientation and termination were chosen, and the interface was kept sharp."}, "in_the_perfect_crystal": [{"defect": "S on a site", "searched": {"PET-MAD": {"starts": 5, "forms": 1}, "r²SCAN": {"forms": 1}}, "forms": [{"form": "A", "S": {"neighbours_A": {"Mo": [2.55, 2.57, 2.59, 2.61, 2.82, 2.85, 2.87, 2.9, 2.97, 3.16, 3.17]}, "next_atom_beyond_those_A": 3.2, "Voronoi_volume_A3": 15.5, "from_the_nearest_Mo_site_A": 0.23, "Bader_charge_e": -1.05}, "over_the_lowest_form_eV": {"r²SCAN": 0.0}}], "lowest_form_over_the_lowest_state_of_S_here_eV": {"r²SCAN": 0.0, "PBEsol": 0.0, "RPBE": 0.0}}, {"defect": "S in place of Mo, with one Mo vacancy", "not_calculated": "The learned potential put this defect's forms, and any routes that it found, over 1 eV above another's."}, {"defect": "S as an interstitial, or on a site beside an interstitial Mo atom", "searched": {"PET-MAD": {"starts": 35, "forms": 1, "paths": 18}, "r²SCAN": {"forms": 1, "paths": 1}}, "forms": [{"form": "A", "S": {"neighbours_A": {"Mo": [2.14, 2.14, 2.3, 2.3, 2.3, 2.3]}, "next_atom_beyond_those_A": 3.56, "Voronoi_volume_A3": 11.3, "from_the_nearest_Mo_site_A": 1.57, "Bader_charge_e": -1.26}, "over_the_lowest_form_eV": {"r²SCAN": 0.0}}], "lowest_form_over_the_lowest_state_of_S_here_eV": {"r²SCAN": 2.59, "PBEsol": 2.84, "RPBE": 2.49}, "main_hops": [{"hop": 1, "between_forms": ["A", "A"], "atoms_that_move_A": [["S", 1.58]], "S_at_the_top": {"neighbours_A": {"Mo": [2.15, 2.15, 2.18, 2.23]}, "next_atom_beyond_those_A": 2.58, "Voronoi_volume_A3": 12.0, "Bader_charge_e": -1.17}, "top_over_its_two_ends_eV": {"r²SCAN": [0.31, 0.31]}, "top_over_the_lowest_form_eV": {"r²SCAN": 0.31}}], "lowest_route_in_any_direction": {"hops_in_a_repeat": 2, "repeat_A": 3.15, "highest_hop": 1, "migration_barrier_eV": {"r²SCAN": 0.31, "PBEsol": 0.27, "RPBE": 0.25}}}], "at_the_interface": [{"defect": "S on a site", "searched": {"PET-MAD": {"starts": 44, "forms": 28}, "r²SCAN": {"forms": 5}}, "forms": [{"form": "A", "S": {"height_A": -0.67, "neighbours_A": {"Mo": [2.44, 2.51, 2.58, 2.78], "Ti": [2.47, 2.51, 2.61]}, "next_atom_beyond_those_A": 3.27, "Voronoi_volume_A3": 15.9, "from_the_nearest_Mo_site_A": 0.9, "Bader_charge_e": -1.35}, "over_the_lowest_form_eV": {"r²SCAN": 0.0}}, {"form": "B", "S": {"height_A": -0.69, "neighbours_A": {"Mo": [2.49, 2.49, 2.62, 2.77], "Ti": [2.49, 2.54, 2.59]}, "next_atom_beyond_those_A": 3.17, "Voronoi_volume_A3": 15.8, "from_the_nearest_Mo_site_A": 0.8, "Bader_charge_e": -1.34}, "over_the_lowest_form_eV": {"r²SCAN": 0.04}}, {"form": "C", "S": {"height_A": -0.8, "neighbours_A": {"Mo": [2.43, 2.49, 2.69, 2.7], "Ti": [2.53, 2.55, 2.7]}, "next_atom_beyond_those_A": 3.0, "Voronoi_volume_A3": 15.6, "from_the_nearest_Mo_site_A": 0.71, "Bader_charge_e": -1.27}, "over_the_lowest_form_eV": {"r²SCAN": 0.08}}], "lowest_form_over_the_lowest_state_of_S_here_eV": {"r²SCAN": 0.0, "PBEsol": 0.0, "RPBE": 0.0}}, {"defect": "S in place of Mo, with one Mo vacancy", "not_calculated": "The learned potential put this defect's forms, and any routes that it found, over 1 eV above another's."}, {"defect": "S as an interstitial, or on a site beside an interstitial Mo atom", "searched": {"PET-MAD": {"starts": 332, "forms": 88, "paths": 458}, "r²SCAN": {"forms": 14, "paths": 10, "further_tops_looked_at": 15}}, "forms": [{"form": "A", "S": {"height_A": -0.34, "neighbours_A": {"Mo": [2.22, 2.24, 2.39, 2.44], "Ti": [2.26, 2.29]}, "next_atom_beyond_those_A": 2.91, "Voronoi_volume_A3": 11.7, "from_the_nearest_Mo_site_A": 1.77, "Bader_charge_e": -1.51}, "over_the_lowest_form_eV": {"r²SCAN": 0.0}}, {"form": "B", "S": {"height_A": -0.34, "neighbours_A": {"Mo": [2.21, 2.25, 2.41, 2.43], "Ti": [2.26, 2.29]}, "next_atom_beyond_those_A": 2.91, "Voronoi_volume_A3": 11.7, "from_the_nearest_Mo_site_A": 1.66, "Bader_charge_e": -1.51}, "over_the_lowest_form_eV": {"r²SCAN": 0.05}}, {"form": "C", "S": {"height_A": -0.34, "neighbours_A": {"Mo": [2.23, 2.24, 2.37, 2.46], "Ti": [2.24, 2.31]}, "next_atom_beyond_those_A": 2.91, "Voronoi_volume_A3": 11.7, "from_the_nearest_Mo_site_A": 1.75, "Bader_charge_e": -1.5}, "over_the_lowest_form_eV": {"r²SCAN": 0.08}}, {"form": "D", "S": {"height_A": -0.14, "neighbours_A": {"Mo": [2.12, 2.26, 2.28], "Ti": [2.14, 2.35, 2.38]}, "next_atom_beyond_those_A": 3.0, "Voronoi_volume_A3": 11.4, "from_the_nearest_Mo_site_A": 1.45, "Bader_charge_e": -1.49}, "over_the_lowest_form_eV": {"r²SCAN": 1.93}}, {"form": "E", "S": {"height_A": -0.13, "neighbours_A": {"Ti": [2.13, 2.36, 2.39], "Mo": [2.13, 2.26, 2.28], "N": [2.67]}, "next_atom_beyond_those_A": 3.42, "Voronoi_volume_A3": 11.4, "from_the_nearest_Mo_site_A": 1.52, "Bader_charge_e": -1.51}, "over_the_lowest_form_eV": {"r²SCAN": 2.16}}], "lowest_form_over_the_lowest_state_of_S_here_eV": {"r²SCAN": 0.0, "PBEsol": 0.01, "RPBE": 0.03}, "main_hops": [{"hop": 1, "between_forms": ["E", "D"], "atoms_that_move_A": [["S", 1.55]], "S_at_the_top": {"height_A": -0.23, "neighbours_A": {"Mo": [2.15, 2.17, 2.51], "Ti": [2.2, 2.26]}, "next_atom_beyond_those_A": 2.8, "Voronoi_volume_A3": 12.1, "Bader_charge_e": -1.41}, "top_over_its_two_ends_eV": {"r²SCAN": [0.29, 0.53]}, "top_over_the_lowest_form_eV": {"r²SCAN": 2.45}}], "lowest_route_along_[-111]": {"hops_in_a_repeat": 8, "repeat_A": {"[-111]": 1.82, "[1-12]": 12.86}, "highest_hop": 1, "migration_barrier_eV": {"r²SCAN": 2.45, "PBEsol": 2.47, "RPBE": 2.32}}, "lowest_route_along_[1-12]": {"hops_in_a_repeat": 8, "repeat_A": {"[-111]": 1.82, "[1-12]": 12.86}, "highest_hop": 1, "migration_barrier_eV": {"r²SCAN": 2.45, "PBEsol": 2.47, "RPBE": 2.32}}}], "result": {"in the perfect crystal": {"carried_in_r²SCAN_by": "S as an interstitial, or on a site beside an interstitial Mo atom", "activation_energy_eV": {"r²SCAN": 2.89, "PBEsol": 3.11, "RPBE": 2.74}}, "along [-111]": {"carried_in_r²SCAN_by": "S as an interstitial, or on a site beside an interstitial Mo atom", "activation_energy_eV": {"r²SCAN": 2.45, "PBEsol": 2.48, "RPBE": 2.35}}, "along [1-12]": {"carried_in_r²SCAN_by": "S as an interstitial, or on a site beside an interstitial Mo atom", "activation_energy_eV": {"r²SCAN": 2.45, "PBEsol": 2.48, "RPBE": 2.35}}, "segregation_energy_eV_negative_if_bound": {"r²SCAN": -1.47, "PBEsol": -1.18, "RPBE": -1.28}, "easiest_top_over_the_lowest_state_in_the_perfect_crystal_eV": {"r²SCAN": 0.98, "PBEsol": 1.29, "RPBE": 1.07}, "easiest_direction_less_the_perfect_crystal_eV": {"r²SCAN": -0.44, "PBEsol": -0.64, "RPBE": -0.39}, "agreement": "The methods agree on the sign. In r²SCAN, PBEsol and RPBE the activation energy is lower along the interface. They span 0.25 eV, or 39% of the largest.", "with_the_segregation_energy_counted": {"about": "That difference plus the segregation energy is the change in the activation energy of the flux of S, while it's dilute and in equilibrium with the perfect crystal. A strongly bound one soon fills its sites, and then gains less.", "easiest_direction_less_the_perfect_crystal_eV": {"r²SCAN": -1.91, "PBEsol": -1.82, "RPBE": -1.68}, "agreement": "The methods agree on the sign. In r²SCAN, PBEsol and RPBE that flux has a lower activation energy along the interface. They span 0.23 eV, or 12% of the largest."}, "log10_rates": {"about": "The common logarithm of (kT/h) exp(−E/kT), per second, with that activation energy as E. The prefactor is assumed, and entropies and correlation are left out, so it may be off by a few powers of ten.", "at_100_C": {"easiest direction": {"r²SCAN": -20.2, "PBEsol": -20.6, "RPBE": -18.8, "spread": 1.8}, "perfect crystal": {"r²SCAN": -26.1, "PBEsol": -29.1, "RPBE": -24.1, "spread": 5.0}}, "at_400_C": {"easiest direction": {"r²SCAN": -5.2, "PBEsol": -5.4, "RPBE": -4.4, "spread": 1.0}, "perfect crystal": {"r²SCAN": -8.5, "PBEsol": -10.1, "RPBE": -7.4, "spread": 2.7}}}}, "structures": {"of": "S as an interstitial, or on a site beside an interstitial Mo atom, at the interface, relaxed in r²SCAN", "cell_A": [[7.2762, 2.5725, 0.0], [-1.819, 12.8626, 0.0], [1.4082, 1.3979, 23.1221]], "interface_at_z_A": 11.56, "symbols": "N N N N N N N N N N N N N Ti Ti Ti Ti Ti Ti Ti Ti Ti Ti Ti Ti Ti Mo Mo Mo Mo Mo Mo Mo Mo Mo Mo Mo Mo Mo Mo Ti Ti Ti Ti Ti Ti Ti Ti Ti Ti Ti Ti Ti N N N N N N N N N N N N N Ti Ti Ti Ti Ti Ti Ti Ti Ti Ti Ti Ti Ti N N N N N N N N N N N N N Ti Ti Ti Ti Ti Ti Ti Ti Ti Ti Ti Ti Ti Mo Mo Mo Mo Mo Mo Mo Mo Mo Mo Mo Mo Mo Mo Mo Mo Mo Mo Mo Mo Mo Mo Mo Mo Mo Mo Mo Mo Mo Mo Mo Mo Mo Mo Mo Mo Mo Mo Mo Mo Mo Mo Mo Mo Mo Mo Mo Mo Mo Mo Mo Mo Mo Mo Mo Mo Mo Mo Mo Mo Mo Mo Mo Mo Mo Mo Mo Mo Mo Mo S", "lowest_form_A": [[0.02, 13.75, 18.85], [1.5, 11.16, 18.86], [6.19, 3.46, 18.85], [5.85, 13.73, 18.86], [7.36, 11.15, 18.87], [1.68, 6.02, 18.86], [2.94, 13.74, 18.85], [4.42, 11.15, 18.86], [5.99, 8.58, 18.86], [7.6, 6.03, 18.85], [3.03, 8.58, 18.87], [4.64, 6.02, 18.85], [3.26, 3.46, 18.85], [1.85, 2.61, 20.04], [1.47, 12.88, 20.05], [6.18, 5.19, 20.03], [5.85, 15.46, 20.05], [-0.0, 10.3, 20.05], [1.55, 7.74, 20.03], [4.77, 2.6, 20.05], [4.37, 12.88, 20.05], [5.86, 10.31, 20.04], [7.5, 7.76, 20.02], [2.92, 10.3, 20.05], [4.52, 7.74, 20.02], [3.21, 5.19, 20.02], [-0.44, 14.19, 22.39], [3.23, 3.9, 22.43], [2.43, 6.52, 22.39], [1.53, 9.12, 22.4], [0.56, 11.66, 22.37], [5.93, 3.9, 22.41], [5.13, 6.5, 22.4], [4.26, 9.12, 22.4], [3.32, 11.68, 22.38], [2.31, 14.2, 22.38], [7.82, 6.48, 22.42], [6.98, 9.1, 22.39], [6.07, 11.69, 22.39], [5.07, 14.22, 22.37], [4.37, 12.85, 12.74], [6.06, 10.34, 12.91], [1.43, 12.87, 12.74], [2.98, 10.28, 12.87], [4.67, 7.76, 12.76], [6.18, 5.18, 12.73], [0.05, 10.31, 12.78], [1.71, 7.73, 12.77], [3.27, 5.18, 12.73], [4.71, 2.6, 12.73], [0.34, 5.18, 12.74], [1.81, 2.6, 12.73], [5.8, 15.46, 12.73], [2.95, 12.02, 13.95], [4.55, 9.45, 13.99], [0.01, 12.03, 13.94], [1.55, 9.44, 13.98], [3.18, 6.9, 13.92], [4.7, 4.32, 13.92], [5.89, 12.05, 13.97], [0.25, 6.87, 13.96], [1.78, 4.32, 13.92], [3.26, 1.73, 13.93], [6.12, 6.9, 13.92], [7.62, 4.31, 13.92], [4.36, 14.58, 13.92], [2.91, 13.74, 15.12], [4.46, 11.17, 15.18], [-0.02, 13.74, 15.13], [1.51, 11.17, 15.15], [3.08, 8.6, 15.17], [4.64, 6.03, 15.13], [5.85, 13.74, 15.14], [0.14, 8.6, 15.18], [1.71, 6.03, 15.14], [3.23, 3.46, 15.13], [6.04, 8.59, 15.18], [7.57, 6.03, 15.13], [6.15, 3.45, 15.12], [1.48, 12.89, 16.4], [3.0, 10.31, 16.42], [5.83, 15.46, 16.39], [0.06, 10.32, 16.42], [1.64, 7.73, 16.41], [3.2, 5.16, 16.39], [4.41, 12.89, 16.41], [5.96, 10.31, 16.42], [7.54, 7.73, 16.4], [1.79, 2.6, 16.39], [4.58, 7.73, 16.4], [6.14, 5.16, 16.38], [4.72, 2.6, 16.39], [1.47, 14.6, 17.66], [2.97, 12.02, 17.66], [7.63, 4.31, 17.66], [0.05, 12.02, 17.66], [1.56, 9.44, 17.66], [3.13, 6.87, 17.65], [4.4, 14.6, 17.66], [5.9, 12.01, 17.66], [7.45, 9.44, 17.65], [1.75, 4.31, 17.65], [4.5, 9.44, 17.66], [6.08, 6.87, 17.65], [4.69, 4.31, 17.65], [4.59, 14.11, 1.46], [0.95, 1.25, 1.48], [0.06, 3.83, 1.51], [6.44, 8.97, 1.48], [5.52, 11.55, 1.46], [1.86, 14.11, 1.47], [2.77, 3.82, 1.5], [1.9, 6.4, 1.5], [0.98, 8.98, 1.46], [0.05, 11.55, 1.46], [5.5, 3.82, 1.5], [4.62, 6.4, 1.51], [3.72, 8.98, 1.47], [2.78, 11.55, 1.45], [3.7, 12.84, 3.68], [5.51, 15.41, 3.69], [6.43, 5.11, 3.71], [5.51, 7.69, 3.7], [4.61, 10.26, 3.69], [0.96, 12.84, 3.69], [1.88, 2.54, 3.71], [0.96, 5.12, 3.71], [0.06, 7.69, 3.69], [-0.85, 10.26, 3.67], [4.6, 2.54, 3.7], [3.7, 5.11, 3.71], [2.79, 7.69, 3.69], [1.88, 10.26, 3.68], [2.79, 11.56, 5.91], [4.61, 14.14, 5.91], [5.51, 3.84, 5.93], [4.61, 6.4, 5.92], [3.7, 8.98, 5.91], [0.08, 11.56, 5.9], [0.97, 1.27, 5.93], [0.05, 3.83, 5.94], [6.42, 8.97, 5.93], [5.51, 11.55, 5.9], [1.89, 14.13, 5.93], [2.78, 3.83, 5.94], [1.86, 6.4, 5.91], [0.97, 8.98, 5.89], [1.9, 10.27, 8.12], [3.73, 12.87, 8.12], [4.62, 2.56, 8.16], [3.68, 5.09, 8.16], [2.74, 7.63, 8.06], [-0.8, 10.34, 8.04], [5.54, 15.45, 8.14], [6.42, 5.12, 8.16], [5.47, 7.68, 8.15], [4.6, 10.27, 8.12], [1.0, 12.88, 8.14], [1.88, 2.55, 8.17], [0.93, 5.1, 8.16], [0.03, 7.69, 8.13], [0.94, 8.99, 10.34], [2.79, 11.64, 10.29], [1.96, 14.18, 10.38], [2.76, 3.81, 10.4], [1.78, 6.3, 10.37], [5.75, 11.92, 10.23], [4.68, 14.25, 10.36], [5.53, 3.84, 10.4], [4.55, 6.3, 10.38], [3.42, 8.63, 10.29], [0.15, 11.67, 10.35], [1.03, 1.3, 10.4], [7.27, 6.37, 10.39], [6.36, 8.93, 10.36], [4.56, 10.32, 11.22]], "top_of_the_easiest_route_A": [[0.02, 13.75, 18.85], [1.5, 11.16, 18.86], [6.19, 3.46, 18.85], [5.85, 13.73, 18.86], [7.36, 11.15, 18.87], [1.68, 6.02, 18.86], [2.94, 13.74, 18.85], [4.42, 11.15, 18.86], [5.99, 8.58, 18.86], [7.6, 6.03, 18.85], [3.03, 8.58, 18.87], [4.64, 6.02, 18.85], [3.26, 3.46, 18.85], [1.85, 2.61, 20.04], [1.47, 12.88, 20.05], [6.18, 5.19, 20.03], [5.85, 15.46, 20.05], [-0.0, 10.3, 20.05], [1.55, 7.74, 20.03], [4.77, 2.6, 20.05], [4.37, 12.88, 20.05], [5.86, 10.31, 20.04], [7.5, 7.76, 20.02], [2.92, 10.3, 20.05], [4.52, 7.74, 20.02], [3.21, 5.19, 20.02], [-0.44, 14.19, 22.39], [3.23, 3.9, 22.43], [2.43, 6.52, 22.39], [1.53, 9.12, 22.4], [0.56, 11.66, 22.37], [5.93, 3.9, 22.41], [5.13, 6.5, 22.4], [4.26, 9.12, 22.4], [3.32, 11.68, 22.38], [2.31, 14.2, 22.38], [7.82, 6.48, 22.42], [6.98, 9.1, 22.39], [6.07, 11.69, 22.39], [5.07, 14.22, 22.37], [4.36, 12.86, 12.74], [5.99, 10.31, 12.74], [1.43, 12.9, 12.75], [3.01, 10.29, 12.78], [4.67, 7.74, 12.73], [6.16, 5.16, 12.74], [0.03, 10.31, 12.74], [1.7, 7.76, 12.78], [3.26, 5.18, 12.75], [4.79, 2.56, 12.9], [0.32, 5.2, 12.73], [1.7, 2.66, 12.96], [5.8, 15.46, 12.75], [2.94, 12.02, 13.93], [4.53, 9.46, 13.91], [0.02, 12.02, 13.94], [1.56, 9.46, 13.93], [3.17, 6.9, 13.91], [4.69, 4.32, 13.96], [5.89, 12.03, 13.92], [0.22, 6.91, 13.92], [1.76, 4.38, 13.97], [3.25, 1.72, 14.03], [6.11, 6.91, 13.92], [7.58, 4.29, 14.0], [4.4, 14.56, 13.99], [2.92, 13.71, 15.17], [4.46, 11.17, 15.13], [-0.02, 13.73, 15.18], [1.52, 11.16, 15.14], [3.09, 8.61, 15.14], [4.63, 6.04, 15.13], [5.86, 13.73, 15.14], [0.14, 8.6, 15.14], [1.69, 6.04, 15.14], [3.22, 3.47, 15.19], [6.02, 8.62, 15.13], [7.55, 6.06, 15.16], [6.16, 3.47, 15.18], [1.48, 12.88, 16.41], [3.01, 10.31, 16.4], [5.83, 15.45, 16.42], [0.07, 10.3, 16.41], [1.62, 7.75, 16.4], [3.19, 5.18, 16.4], [4.41, 12.87, 16.41], [5.95, 10.31, 16.4], [7.52, 7.76, 16.4], [1.78, 2.6, 16.42], [4.58, 7.74, 16.39], [6.12, 5.18, 16.41], [4.72, 2.59, 16.42], [1.47, 14.6, 17.68], [2.97, 12.01, 17.66], [7.63, 4.32, 17.67], [0.05, 12.02, 17.66], [1.56, 9.44, 17.65], [3.12, 6.88, 17.65], [4.4, 14.6, 17.66], [5.9, 12.01, 17.65], [7.44, 9.44, 17.65], [1.75, 4.32, 17.66], [4.5, 9.44, 17.65], [6.07, 6.88, 17.65], [4.69, 4.32, 17.67], [4.6, 14.12, 1.46], [0.96, 1.25, 1.48], [0.06, 3.82, 1.51], [6.45, 8.97, 1.47], [5.53, 11.55, 1.45], [1.87, 14.11, 1.47], [2.78, 3.82, 1.5], [1.9, 6.4, 1.49], [0.99, 8.98, 1.46], [0.06, 11.55, 1.45], [5.51, 3.82, 1.49], [4.62, 6.4, 1.5], [3.72, 8.97, 1.46], [2.79, 11.55, 1.45], [3.71, 12.83, 3.67], [5.53, 15.4, 3.69], [6.44, 5.11, 3.7], [5.53, 7.68, 3.69], [4.62, 10.26, 3.66], [0.98, 12.83, 3.68], [1.89, 2.54, 3.7], [0.98, 5.11, 3.69], [0.08, 7.69, 3.67], [-0.83, 10.26, 3.67], [4.62, 2.54, 3.7], [3.71, 5.11, 3.7], [2.8, 7.69, 3.68], [1.9, 10.26, 3.66], [2.82, 11.54, 5.88], [4.65, 14.12, 5.91], [5.54, 3.82, 5.93], [4.62, 6.4, 5.91], [3.72, 8.97, 5.89], [0.09, 11.55, 5.9], [0.99, 1.26, 5.93], [0.07, 3.82, 5.92], [6.43, 8.98, 5.88], [5.55, 11.54, 5.87], [1.92, 14.12, 5.9], [2.8, 3.83, 5.91], [1.89, 6.41, 5.89], [0.99, 8.98, 5.88], [1.93, 10.26, 8.08], [3.81, 12.8, 8.04], [4.67, 2.56, 8.12], [3.71, 5.14, 8.09], [2.78, 7.69, 8.1], [-0.78, 10.27, 8.11], [5.58, 15.41, 8.16], [6.44, 5.11, 8.18], [5.5, 7.69, 8.12], [4.64, 10.25, 8.07], [1.02, 12.82, 8.09], [1.9, 2.53, 8.12], [0.9, 5.15, 8.07], [0.06, 7.7, 8.08], [0.97, 8.99, 10.37], [2.96, 11.43, 10.34], [2.34, 13.8, 10.19], [2.49, 4.17, 10.16], [1.73, 6.5, 10.36], [5.62, 11.57, 10.32], [4.9, 14.16, 10.4], [5.5, 3.78, 10.4], [4.51, 6.36, 10.36], [3.66, 8.93, 10.37], [0.25, 11.6, 10.34], [1.11, 1.35, 10.42], [7.16, 6.4, 10.4], [6.32, 8.95, 10.35], [1.34, 15.34, 11.33]]}, "run_times": ["search for forms and paths on the learned potential PET-MAD, 18 runs (127 to 176 atoms): 2 to 1,607 s each on 8 vCPUs (AMD EPYC, Intel Xeon).", "search for forms and paths on the learned potential PET-MAD, 2 runs (174 to 176 atoms): 5,267 to 5,719 s each on 16 vCPUs (AMD EPYC).", "force constants on the learned potential PET-MAD, from which DFT's optimiser starts, 13 runs (175 to 176 atoms): 45 to 240 s each on 8 vCPUs (AMD EPYC, Intel Xeon).", "r²SCAN relaxations of forms, paths and saddles in the DFT code, 16 runs (175 to 176 atoms): 21 to 173 s each on one H100.", "r²SCAN single point, with a search for lower electronic states, in the DFT code, 12 runs (128 to 176 atoms): 34 to 61 s each on one H100.", "PBEsol stresses of the perfect crystal, for its lattice, in the DFT code (1 atoms): 5 s on 16 vCPUs (AMD EPYC).", "PBEsol single point, with a search for lower electronic states, in the DFT code, 8 runs (128 to 176 atoms): 28 to 39 s each on one H100.", "RPBE stresses of the perfect crystal, for its lattice, in the DFT code (1 atoms): 4 s on 16 vCPUs (AMD EPYC).", "RPBE single point, with a search for lower electronic states, in the DFT code, 8 runs (128 to 176 atoms): 21 to 32 s each on one H100.", "r²SCAN single point, with a search for lower electronic states, in the DFT code (175 atoms): 56 s on one H200.", "PBEsol single point, with a search for lower electronic states, in the DFT code (175 atoms): 27 s on one H200.", "RPBE single point, with a search for lower electronic states, in the DFT code (175 atoms): 27 s on one H200.", "r²SCAN relaxations of forms, paths and saddles in the DFT code, 3 runs (128 to 129 atoms): 750 to 936 s each on 8 vCPUs (AMD EPYC, AMD EPYC 9755).", "r²SCAN single point, with a search for lower electronic states, in the DFT code (128 atoms): 387 s on 16 vCPUs (AMD EPYC).", "PBEsol single point, with a search for lower electronic states, in the DFT code (128 atoms): 217 s on 16 vCPUs (AMD EPYC).", "RPBE single point, with a search for lower electronic states, in the DFT code (128 atoms): 160 s on 16 vCPUs (AMD EPYC)."]}